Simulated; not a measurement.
{"formula": "Gd2WO6", "space_group": "P2/c", "property": "Bader charges", "method": {"name": "r²SCAN, with Bader's analysis of the density", "program": "our DFT code", "known_error": "In our tests on over 100 crystals, our DFT code's and VASP's mean charges of an element differed by 0.01 e in the median, and by about 0.3 e at most, in perchlorates, where our DFT code's match a calculation with all the electrons."}, "notes": ["Sites are numbered by element in the order of the structure's list, and are given only where an element's atoms differ by 0.05 e or more.", "A Bader charge is not an oxidation state: in a salt it's usually smaller, and in an alloy it also counts how the atoms share the space.", "Our own script averages the atoms' charges, and gives any maximum of the density on a bond between two like atoms of a non-metal or metalloid to those atoms.", "The values leave out spin–orbit coupling.", "The remaining notes are on the crystal's structure and ground state.", "In a wide-gap oxide of Ti, V, Nb, Ta, Mo or W, the gap in r²SCAN is typically 0 to 15% below the measured edge of absorption, by our tests.", "r²SCAN can choose the wrong magnetic order, or give one to a crystal that really has none."], "caution": "The crystal's structure or ground state is in some doubt; see the notes after the results.", "structure": {"cell": {"a": 7.702, "b": 5.405, "c": 11.492, "beta": 104.12}, "sites": [["Gd", "2e", 0, 0.1825, 0.25], ["Gd", "2f", 0.5, 0.2363, 0.25], ["Gd", "4g", 0.2991, 0.3085, 0.9229], ["W", "4g", 0.2208, 0.248, 0.6128], ["O", "4g", 0.0069, 0.1414, 0.889], ["O", "4g", 0.1362, 0.3483, 0.4544], ["O", "4g", 0.2092, 0.4909, 0.2266], ["O", "4g", 0.2826, 0.0378, 0.7691], ["O", "4g", 0.3527, 0.0142, 0.0703], ["O", "4g", 0.4354, 0.4624, 0.6038]], "relaxed_in": "r²SCAN", "starting_structure": "a guess, made by putting other elements into another crystal's structure, and relaxing or resizing it with learned potentials"}, "values": {"mean_charges_e": {"Gd": 2.21, "W": 3.11, "O": -1.26}, "charges_of_unlike_sites_e": {"O1": -1.18, "O2": -1.19, "O3": -1.28, "O4": -1.33, "O5": -1.23, "O6": -1.33}, "mean_basin_volumes_Å3": {"Gd": 14.0, "W": 9.0, "O": 13.1}}, "ground_state": {"method": "r²SCAN", "program": "our DFT code", "energy_above_hull_meV_per_atom": 0, "magnetic_order": "antiferromagnetic", "kind_of_order_is_decided_in_this_method": false}, "notes_on_the_results": {"notes": ["The remaining notes are on the crystal's structure and ground state.", "The magnetic order is undecided, since the lowest states are too close to rank with confidence."]}, "run_times": {"this_property": ["Our DFT code, r²SCAN single point with Bader charges (36 atoms, 105 k-points, spin-polarised): 4.8 min on 16 vCPUs (AMD EPYC)."]}}